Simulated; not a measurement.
{"reaction": "Mo(MeCp)(CO)(NO) + Si(OH)2(OSiH3)2 → MoH(OSi(OH)(OSiH3)2)(MeCp)(CO)(NO)", "site": "Si(OH)2(OSiH3)2 stands for a geminal silanol. The surface is silica.", "fragment": "Mo(MeCp)(CO)(NO) is a fragment of the precursor Mo(MeCp)(CO)2(NO), and the cost of making it is left out.", "what": "Oxidative addition. It breaks H–O, and makes Mo–H and Mo–O.", "abbreviations": {"MeCp": "methylcyclopentadienyl, C6H7"}, "about": "In area-selective deposition, unwanted growth often starts at a few sites or flaws of the surface that should stay bare. This is one first reaction at such a site, of a precursor, a fragment of one, an inhibitor, a co-reactant or a by-product. The second reactant is a small molecule that stands for one site of a surface, and its other groups only cap the bonds that would go on into the solid. It's free in the gas, so it lacks the solid's stiffness, crowding and neighbouring sites, and a cap that bends round and binds can set a value or a trend. Each molecule is taken as a monomer, though some dimerise, as many of Al's do. The entropies and rates are those of two free molecules, so they don't give a chance of sticking to a surface. The reaction was listed by rule, so the same pair may react faster in another way, and its molecules may never have been made. A complex may be held by a cap, and needn't be the lowest. Formulas show which atoms were joined at the start, and no multiple bonds.", "method": {"program": "PySCF 2.15.1, in Gaussian basis sets with density fitting. Elements beyond Kr have scalar-relativistic core potentials, and lighter ones no relativity.", "search": "The learned potential OrbMol-v2 searched each molecule's shapes, conformers and spins. It sought the path from random guesses with the bonds half made, and by drawing the free molecules together, and followed each saddle down on both sides. Isomers of one complex are taken to interconvert freely.", "structures": "The lowest few forms of each molecule and the lowest path's saddles were relaxed in ωB97X-D3(BJ), in def2-TZVP with def2-SVP on C and H. So were that path's intermediates, and the reactants' complex and the deepest one where the potential binds them by over 34 kJ/mol, in one whole spin. That functional also gave the harmonic vibrations (by finite differences), the dipoles, the Mayer bond orders and the Hirshfeld charges, whose free atoms are spherical, spin-restricted Hartree–Fock ones.", "energies": "Single points on those structures in def2-TZVPD, with no counterpoise correction. ωB97M-V is the main method, and each molecule has the spin that is lowest in it. Open shells are unrestricted, and so is a singlet saddle, pair's complex or molecule with a partly filled d shell, where ωB97X-D3(BJ) finds that lower. Those states were tested for stability only in that functional, from which the others start. The d⁰ molecules of Cr, Ru and Os were tested too, unless a doubt says otherwise, but are taken as open shells only where all four functionals prefer that by 8 kJ/mol or more, since exact exchange favours it. Other singlet molecules are restricted and untested. r²SCAN has no exact exchange, and usually puts barriers too low. Spin–orbit coupling is left out, but for the levels of free O, OH and halogen atoms, which are from separate first-order PBE0 runs in our DFT code.", "thermal_terms": "Ideal gases at 1 bar, of rigid rotors with unscaled harmonic vibrations, each in one conformer. The entropy of modes under about 100 cm⁻¹ is damped by Grimme's formula. All the methods share these terms.", "rates": "Transition-state theory from the free reactants over each saddle, with Eckart's tunnelling. That is in series with their meeting, as hard spheres 5 Å across, and with the products' parting, by detailed balance with such a meeting (or for a single product, with its falling apart at kT/h). They're forward rates, in the limit of high pressure, with any complex in a steady state. An error of 10 kJ/mol changes one eightfold at 300 °C. The shared entropies' error can be tenfold too, and isn't in the spread."}, "known_errors": ["Against measurements on small molecules, ωB97M-V missed three of our five marks. Its reaction enthalpies are off by 7 kJ/mol on average (8%) in 27 cases with no transition metal, which passed, and by 20 (24%) in 14 with one, which missed. Its 16 rates of abstraction are off threefold on average, which passed. Its 12 other rates are off twentyfold, and their changes between like cases by 106%, which missed. The worst are its only two of transition metals: Ti(NMe2)4 with NH3 is ten million times too slow, for no known reason, and Fe(CO)4 with H2, which changes spin, 20,000 times too fast. Its 20 activation energies are off by 7 kJ/mol (42%), which missed. In that order CCSD(T), which lacks that Ti case, is off by 6%, 16%, elevenfold, eightfold and 21%. Four more cases have no calculated rate. Nearly all the rates are of silanes and germanes, and none is of Mo, W, Ru, Rh or Ir, nor of an exchange between centres, a silylation, an addition to an oxo or a transfer of O.", "In 47 random cases with a rate, most of them small, a separate search from other random starts gave one over ten times higher in 1 (2%), by 300,000 times, and over ten times lower in 2.", "DFT refines only the potential's lowest saddle for a stage, unless that fails. ", "No site's model was checked against a measurement on a surface. So a small difference between two sites may be chance."], "molecules": {"Mo(MeCp)(CO)(NO)": {"spin": "singlet", "other_spins_over_it_kJ_mol": {"triplet": {"ωB97M-V": 20.3, "PW6B95-D3(BJ)": 29.6, "PBE0-D3(BJ)": 20.4, "r²SCAN-D4": 22.7}}, "charges_e": ["Mo +0.43"], "dipole_D": 4.03, "symmetry_number": 1}, "Si(OH)2(OSiH3)2": {"spin": "singlet", "reacting_bonds": ["H–O 0.96 Å, order 0.93"], "dipole_D": 1.16, "symmetry_number": 1}, "MoH(OSi(OH)(OSiH3)2)(MeCp)(CO)(NO)": {"spin": "singlet", "reacting_bonds": ["Mo–H 1.69 Å, order 0.77", "Mo–O 2.04 Å, order 0.67"], "charges_e": ["Mo +0.51"], "dipole_D": 4.16, "symmetry_number": 1}}, "the_parted_bond_in_the_product": "H–O 3.51 Å, order 0.00", "reaction_enthalpy_at_298_K_kJ_mol": {"ωB97M-V": -130.9, "PW6B95-D3(BJ)": -125.3, "PBE0-D3(BJ)": -122.2, "r²SCAN-D4": -136.1, "range": "13.9 kJ/mol, 11% of their mean size", "signs": "agree"}, "of_which_zero_point_kJ_mol": -0.1, "reaction_entropy_at_298_K_J_mol_K": -217.4, "ωB97M-V_reaction_free_energy_at_1_bar_kJ_mol": {"100 °C": -49.0, "200 °C": -26.3, "300 °C": -3.7, "400 °C": 19.0}, "paths": [{"whole_spin": "singlet", "tries": 408, "path": "The lowest found. A lower one may exist.", "stages": [{"saddle_between": "the reactants' complex and the product, by descents on the potential, whose saddle is like this one", "imaginary_mode_cm-1": "1334i", "enthalpy_over_the_free_reactants_at_298_K_kJ_mol": {"ωB97M-V": -27.8, "PW6B95-D3(BJ)": -33.1, "PBE0-D3(BJ)": -40.2, "r²SCAN-D4": -53.0, "range": "25.2 kJ/mol, 65% of their mean size", "signs": "agree"}, "of_which_zero_point_kJ_mol": -5.7, "entropy_at_298_K_J_mol_K": -218.6, "parting": ["H–O 1.39 Å, order 0.27"], "forming": ["Mo–H 1.74 Å, order 0.47", "Mo–O 2.14 Å, order 0.43"], "other_bonds_between_the_two": ["C–H 1.74 Å, order 0.21"], "charge_on_the_first_reactants_atoms_e": 0.2, "structure_Å": "Mo 0.00 0.00 0.00; C 0.20 3.39 0.59; H -0.89 3.50 0.55; H 0.49 3.20 1.63; H 0.66 4.35 0.28; C 0.67 2.29 -0.31; C 0.01 1.84 -1.49; H -0.90 2.26 -1.90; C 0.78 0.77 -2.05; H 0.56 0.23 -2.97; C 1.91 0.55 -1.21; H 2.69 -0.19 -1.36; C 1.83 1.49 -0.13; H 2.56 1.59 0.68; C -1.43 -0.98 -0.88; O -2.25 -1.55 -1.45; N 0.56 -1.49 0.77; O 0.98 -2.48 1.25; O -1.20 0.78 1.59; H -1.65 -0.01 0.55; Si -1.20 0.02 3.03; O -1.83 -1.49 2.92; H -1.19 -2.21 2.86; O -2.15 0.90 4.02; Si -2.83 2.38 3.83; H -1.79 3.40 3.55; H -3.81 2.38 2.72; H -3.52 2.72 5.10; O 0.29 -0.10 3.66; Si 1.81 0.51 3.63; H 1.79 1.93 3.20; H 2.65 -0.26 2.67; H 2.39 0.41 4.98"}], "lowest_complexes_found": [{"what": "the reactants' complex", "enthalpy_over_the_free_reactants_at_298_K_kJ_mol": {"ωB97M-V": -160.6, "PW6B95-D3(BJ)": -162.0, "PBE0-D3(BJ)": -172.5, "r²SCAN-D4": -168.9, "range": "11.9 kJ/mol, 7% of their mean size", "signs": "agree"}, "entropy_at_298_K_J_mol_K": -226.3, "parting": ["H–O 0.96 Å, order 0.93"], "forming": ["Mo–H 4.64 Å, order 0.00", "Mo–O 4.26 Å, order 0.00"], "other_bonds_between_the_two": ["Mo–Si 2.54 Å, order 0.76", "Mo–H 1.70 Å, order 0.55", "C–Si 2.69 Å, order 0.14"], "charge_on_the_first_reactants_atoms_e": 0.18}]}], "rates": {"°C": [100, 200, 300, 400], "log10_rate_constant_cm3_per_molecule_and_s": {"ωB97M-V": [-14.0, -14.8, -15.2, -15.6], "PW6B95-D3(BJ)": [-13.3, -14.2, -14.8, -15.1], "PBE0-D3(BJ)": [-12.3, -13.4, -14.1, -14.6], "r²SCAN-D4": [-10.6, -12.0, -13.0, -13.6], "range": [3.4, 2.8, 2.2, 2.0]}, "ωB97M-V_log10_chance_per_collision": [-4.4, -5.2, -5.7, -6.0], "ωB97M-V_limited_at_300_°C_by": "a saddle", "ωB97M-V_tunnelling_factor_at_the_highest_saddle": [1.0, 1.0, 1.0, 1.0]}, "doubts": ["Some of these results are doubtful; see the notes after them."], "notes_on_the_results": {"doubts": ["Its highest saddle lies below the free reactants in electronic energy, where transition-state theory overstates the rate. No barrier was sought on the way into the complex before it.", "The product's values are for its lowest isomer, whose new ligands are 140° apart. The path may end in a higher isomer that has them side by side, and no way between the two was sought."]}, "run_times": ["search over shapes, conformers and spins, with the learned potential OrbMol-v2, 2 runs (15 to 18 atoms): 82 to 96 s each on 4 vCPUs (AMD EPYC, Intel Xeon).", "ωB97X-D3(BJ) relaxations and vibrations, and single points in four functionals, in PySCF (18 atoms): 7,595 s on 16 vCPUs (AMD EPYC).", "ωB97X-D3(BJ) relaxations and vibrations, and single points in four functionals, in PySCF (15 atoms): 1,181 s on 8 vCPUs (AMD EPYC).", "search over shapes, conformers and spins, with the learned potential OrbMol-v2 (33 atoms): 429 s on 16 vCPUs (AMD EPYC).", "ωB97X-D3(BJ) relaxations and vibrations, and single points in four functionals, in PySCF (33 atoms): 25,463 s on 32 vCPUs (AMD EPYC).", "search for a reaction's path, with the learned potential OrbMol-v2, 3 runs (33 atoms): 2,114 to 2,367 s each on 16 vCPUs (AMD EPYC).", "ωB97X-D3(BJ) saddle search and vibrations, and single points in four functionals, in PySCF (33 atoms): 8,388 s on 32 vCPUs (AMD EPYC).", "ωB97X-D3(BJ) relaxation of a complex, its vibrations, and single points in four functionals, in PySCF (33 atoms): 10,916 s on 32 vCPUs (AMD EPYC).", "search for forms with a further donor on the metal, with the learned potential OrbMol-v2 (33 atoms): 168 s on 8 vCPUs (AMD EPYC)."]}